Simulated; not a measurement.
{"property": "segregation of a dopant, solute or vacancy to a planar fault", "host": "ZnSe", "host_structure": "zinc-blende", "fault": "intrinsic stacking fault on (1 1 1)", "guest": "Mg on a site of Zn, neutral", "series": ["Guests on sites of Zn at the intrinsic stacking fault on (1 1 1) in zinc-blende ZnSe"], "definition": "A segregation energy is that of the cell with the guest at a site, less that with it at the reference, 12.7 Å from the fault's middle. A negative one means that the fault binds the guest. The record is for this charge alone, which needn't be the stable one.", "method": "r²SCAN, with plane waves and PAW, in a fixed periodic cell of 192 sites, in which the faults lie 26 Å apart and the guest 13.9 Å from its images. The learned potential PET-MAD, which knows no charge, relaxed 20 starts, with the guest or its neighbours pushed off each site. r²SCAN relaxed every atom, from each ideal site, shaken and without symmetry. The plane waves faded out smoothly about a cutoff of 450 eV, with Gaussian smearing of 0.01 eV, and energies are taken to zero width. The k-mesh was 2×2×1, shifted off Γ. The DFT code's search for lower electronic states ran on each final structure, and included magnetic ones. HSE06 and PBEsol repeated the main sites as single points on r²SCAN's structures, at 300 and 300 eV. The structures were scaled by 0.994 for PBEsol, which brings the pure host to that functional's own volume. There is no spin–orbit coupling, and no vibration or temperature. Neighbours are listed out to 2.99 Å, or to 1.22 times the nearest one's distance if that is more.", "known_errors": "No segregation energy has been checked against a measurement. Wider or longer cells moved ten guests' energies by 0.003 eV (3%) on average, and at most by 0.019. A search with about three times the starts, and harder shakes, changed one of 32 cases drawn at random by over 0.01 eV: an interstitial H, by 0.08. None of those guests had a lone pair.", "segregation_energy_on_the_site_nearest_the_fault's_middle_eV": {"r2SCAN": -0.025, "HSE06": -0.022, "PBEsol": -0.028}, "agreement": "The methods agree on the sign. They span 0.006, or 24% of their mean size.", "sites": [{"height_ang": 0.41, "segregation_energy_eV": {"r2SCAN": -0.025, "HSE06": -0.022, "PBEsol": -0.028}, "r2SCAN": {"without_the_guest": {"stacking": "hexagonal", "neighbours_ang": "4 Se at 2.457", "bader_charge_e": 0.84}, "neighbours_ang": "3 Se at 2.544, 1 Se at 2.551", "move_off_the_site_ang": 0.01, "bader_charge_e": 1.65, "gap_on_a_mesh_that_misses_the_band_edges_eV": 2.64}}, {"height_ang": -2.87, "segregation_energy_eV": {"r2SCAN": -0.012, "HSE06": -0.01, "PBEsol": -0.013}, "r2SCAN": {"without_the_guest": {"stacking": "hexagonal", "neighbours_ang": "4 Se at 2.456", "bader_charge_e": 0.84}, "neighbours_ang": "4 Se at 2.542", "move_off_the_site_ang": 0.0, "bader_charge_e": 1.64, "gap_on_a_mesh_that_misses_the_band_edges_eV": 2.64}}, {"height_ang": 3.69, "segregation_energy_eV": {"r2SCAN": -0.014}, "r2SCAN": {"without_the_guest": {"stacking": "cubic", "neighbours_ang": "4 Se at 2.454", "bader_charge_e": 0.84}, "neighbours_ang": "3 Se at 2.541, 1 Se at 2.547", "move_off_the_site_ang": 0.02, "bader_charge_e": 1.65, "gap_on_a_mesh_that_misses_the_band_edges_eV": 2.64}}, {"height_ang": 10.23, "segregation_energy_eV": {"r2SCAN": 0.0}, "r2SCAN": {"without_the_guest": {"stacking": "cubic", "neighbours_ang": "4 Se at 2.454", "bader_charge_e": 0.84}, "neighbours_ang": "4 Se at 2.541", "move_off_the_site_ang": 0.0, "bader_charge_e": 1.64, "gap_on_a_mesh_that_misses_the_band_edges_eV": 2.64}}, {"height_ang": -12.69, "role": "the reference", "stands_at_eV": 0.0, "r2SCAN": {"without_the_guest": {"stacking": "cubic", "neighbours_ang": "4 Se at 2.454", "bader_charge_e": 0.84}, "neighbours_ang": "4 Se at 2.540", "move_off_the_site_ang": 0.0, "bader_charge_e": 1.64, "gap_on_a_mesh_that_misses_the_band_edges_eV": 2.64}}], "change_in_the_fault's_energy_for_each_percent_of_those_sites_mJ_per_m2": {"about": "It's an estimate for dilute guests spread at random, with no segregation. One part sums the energies on the 3 atomic planes of Zn nearest the fault, and is uncertain by about 0.2, from the reference alone. The other is from the fault's own stress, as each per cent changes the lattice by +0.05%, taken as alike along all axes.", "r2SCAN": -0.5, "its_parts": {"from_the_sites": -0.6, "from_the_lattice": 0.1}}, "relaxation_volume_at_the_reference_from_the_cell's_pressure_r2SCAN_ang3": 6.8, "clean_fault_r2SCAN": {"energy_mJ_per_m2": 18.9, "expansion_along_the_normal_ang": 0.024, "volume_for_each_site_ang3": 22.77}, "perfect_crystal_r2SCAN": {"space_group": "F-43m (216)", "unstrained_cell_to_which_the_indices_refer": {"a_ang": 5.667, "b_ang": 5.667, "c_ang": 5.667, "alpha": 90.0, "beta": 90.0, "gamma": 90.0}, "bulk_modulus_at_fixed_shape_and_sites_GPa": 65, "unstrained_gap_eV": 1.88}, "structures_r2SCAN": {"about": "The atoms are those nearest the guest, in Å from it, with z along the fault's normal.", "cell_ang": [[12.021, -6.94, 0.0], [0.0, 13.88, 0.0], [0.0, 0.0, 26.197]], "at_a_height_of_0.41_ang": ["Mg 0.000 0.000 0.000", "Se -2.078 -1.200 -0.843", "Se 0.000 2.400 -0.843", "Se 2.079 -1.200 -0.843", "Se 0.000 0.000 2.551", "Zn 4.035 -0.005 0.012", "Zn -2.022 -3.492 0.012", "Zn 2.022 -3.492 0.012", "Zn -4.035 -0.005 0.012", "Zn -2.013 3.497 0.012", "Zn -2.020 -1.166 -3.294", "Zn 2.014 3.497 0.012", "Zn 0.000 2.333 -3.294", "Zn 2.021 -1.166 -3.294", "Zn 2.014 -1.163 3.314", "Zn -2.014 -1.163 3.314", "Zn 0.000 2.326 3.314", "Se 0.000 0.000 -4.085"], "at_the_reference": ["Mg 0.000 0.000 0.000", "Se 2.073 1.197 -0.850", "Se 0.000 -2.394 -0.850", "Se -2.073 1.197 -0.851", "Se 0.000 0.000 2.542", "Zn 2.020 3.491 -0.003", "Zn 4.033 0.004 -0.003", "Zn -2.013 -3.495 -0.003", "Zn 2.013 -3.495 -0.003", "Zn -4.033 0.004 -0.003", "Zn -2.020 3.491 -0.003", "Zn -2.016 -1.164 3.298", "Zn 2.016 -1.164 3.297", "Zn 0.000 2.328 3.298", "Zn 2.020 1.166 -3.297", "Zn 0.000 -2.333 -3.297", "Zn -2.020 1.166 -3.298"]}, "run_times": ["r²SCAN relaxation of the perfect crystal, in the DFT code (2 atoms): 9 s on 8 vCPUs (AMD EPYC).", "r²SCAN relaxation of a fault, with single points of it and of the perfect crystal, in the DFT code (16 atoms): 96 s on 16 vCPUs (AMD EPYC).", "a search of a guest's sites and forms on the learned potential PET-MAD (192 atoms): 95 s on 16 vCPUs (AMD EPYC).", "r²SCAN runs of the wide cell without a guest, in the DFT code, 2 runs (192 atoms): 85 to 373 s each on 16 vCPUs (AMD EPYC, Intel Xeon).", "r²SCAN relaxation and single point of a guest at one site, in the DFT code, 5 runs (192 atoms): 569 to 2,033 s each on 16 vCPUs (AMD EPYC, Intel Xeon).", "HSE06 single points on r²SCAN's structures, in the DFT code (192 atoms): 76 s on one H100.", "PBEsol search for the perfect crystal's volume, in the DFT code (2 atoms): 4 s on 8 vCPUs (AMD EPYC).", "PBEsol single points on r²SCAN's structures, in the DFT code, 3 runs (192 atoms): 293 to 372 s each on 16 vCPUs (Intel Xeon 6975P-C)."]}